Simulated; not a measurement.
{"formula": "Mg3Mo2O8(OH)2", "space_group": "P2_1/c", "property": "orbital make-up of the electronic states", "method": {"name": "r²SCAN, with Löwdin's projections of the states", "program": "our DFT code", "known_error": "In our tests on 61 crystals, our DFT code and VASP agreed within 0.05 eV on a centre and 1 point on a share nine times in ten, but another choice of orbitals often changes a share by 10 to 60% of itself, and typically moves a centre by 0.1 eV, or by 0.3 for an early metal's d and 0.7 for a metal's p."}, "notes": ["Our DFT code projects the states on free atoms' orbitals, made orthogonal by Löwdin's method, and our own script averages over energy, so counts and shares are approximate.", "A shell's centre is the mean energy of the middle 80% of its filled states, over all its element's atoms, and its marks are the means around their 10% and 90% points. Its count includes its share of the bonds, so a formally empty shell has one too.", "What a shell has below the lowest energy that is counted, as in the 2s bands of N, O and F, is left out, so its count can be short.", "Energies are from the valence-band top, and states are counted down to −12 eV. A shell may have gaps between its marks, so its centre is a mean and needn't be a level. Weight in a distant band can pull a mark far out, and the centre too.", "The shares of the highest filled and the lowest empty state are means over any states that are degenerate with them. Those within 0.3 eV can differ, since a flatter band nearby can outweigh that state.", "The rest of the states lies in shells that aren't named, such as most elements' outer s, or in no orbital, as between the atoms. Most metals' empty p shells aren't projected on, so their neighbours' counts and shares take in part of that weight.", "The remaining notes are on the crystal's structure and ground state.", "In a wide-gap oxide of Ti, V, Nb, Ta, Mo or W, the gap in r²SCAN is typically 0 to 15% below the measured edge of absorption, by our tests."], "values": {"filled_shells": {"Mo 4d": {"electrons_per_atom": 3.4, "centre_eV": -3.58, "lower_mark_eV": -4.4, "upper_mark_eV": -2.5}, "O 2p": {"electrons_per_atom": 5.0, "centre_eV": -1.87, "lower_mark_eV": -4.3, "upper_mark_eV": -0.3}, "H 1s": {"electrons_per_atom": 0.3, "centre_eV": -4.91, "lower_mark_eV": -5.4, "upper_mark_eV": -2.9}}, "shares_within_0.3_eV_of_the_valence_band_top_percent": {"O 2p": 98, "the rest": 2}, "shares_within_0.3_eV_of_the_conduction_band_bottom_percent": {"Mo 4d": 56, "O 2p": 37, "the rest": 7}, "shares_of_the_highest_filled_state_percent": {"O 2p": 98, "the rest": 1}, "shares_of_the_lowest_empty_state_percent": {"Mo 4d": 56, "O 2p": 33, "H 1s": 1, "the rest": 10}}, "structure": {"cell": {"a": 5.337, "b": 14.672, "c": 6.766, "beta": 127.63}, "sites": [["Mg", "2a", 0, 0, 0], ["Mg", "4e", 0.4119, 0.0992, 0.5172], ["Mo", "4e", 0.3964, 0.6537, 0.3759], ["O", "4e", 0.0212, 0.6416, 0.0881], ["O", "4e", 0.1922, 0.5245, 0.8573], ["O", "4e", 0.3129, 0.1095, 0.1505], ["O", "4e", 0.3999, 0.5887, 0.601], ["O", "4e", 0.4571, 0.7312, 0.9572], ["H", "4e", 0.0691, 0.5553, 0.8978]], "relaxed_in": "r²SCAN", "starting_structure": "a guess, made by putting other elements into another crystal's structure, and relaxing or resizing it with learned potentials"}, "ground_state": {"method": "r²SCAN", "program": "our DFT code", "energy_above_hull_meV_per_atom": 0, "magnetic_order": "none"}, "run_times": {"this_property": ["Our DFT code, r²SCAN single point with density of states (34 atoms, 75 k-points, 484-point k-mesh for the density of states): 1.9 min on 16 vCPUs (Intel Xeon)."]}}